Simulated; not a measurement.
{"formula": "FrCuHfSe3", "space_group": "P2_1/m", "property": "Bader charges", "method": {"name": "r²SCAN+rVV10, with Bader's analysis of the density", "program": "our DFT code", "known_error": "In our tests on over 100 crystals, our DFT code's and VASP's mean charges of an element differed by 0.01 e in the median, and by about 0.3 e at most, in perchlorates, where our DFT code's match a calculation with all the electrons."}, "notes": ["Sites are numbered by element in the order of the structure's list, and are given only where an element's atoms differ by 0.05 e or more.", "A Bader charge is not an oxidation state: in a salt it's usually smaller, and in an alloy it also counts how the atoms share the space.", "Our own script averages the atoms' charges, and gives any maximum of the density on a bond between two like atoms of a non-metal or metalloid to those atoms.", "The values leave out spin–orbit coupling.", "The remaining notes are on the crystal's structure and ground state.", "Nearly all the compounds of Fr from which the hull is built are copies of like elements' compounds, so a missing competing phase is likelier than usual.", "r²SCAN+rVV10 puts Cu's and Ag's filled d levels too high, so such a compound's gap is typically 0.6 to 1.1 eV too narrow, and can close."], "structure": {"cell": {"a": 9.383, "b": 3.911, "c": 10.096, "beta": 116.35}, "sites": [["Fr", "2e", 0.2392, 0.25, 0.265], ["Cu", "2e", 0.0821, 0.25, 0.6014], ["Hf", "2e", 0.689, 0.25, 0.1619], ["Se", "2e", 0.126, 0.25, 0.8576], ["Se", "2e", 0.5207, 0.25, 0.8593], ["Se", "2e", 0.7875, 0.25, 0.4457]], "relaxed_in": "r²SCAN+rVV10", "starting_structure": "a guess, made by putting other elements into another crystal's structure, with its cell estimated from like compounds, by learned potentials and a fit to DFT's volumes"}, "values": {"mean_charges_e": {"Fr": 0.81, "Cu": 0.34, "Hf": 2.08, "Se": -1.08}, "charges_of_unlike_sites_e": {"Se1": -1.1, "Se2": -1.18, "Se3": -0.95}, "mean_basin_volumes_Å3": {"Fr": 40.5, "Cu": 13.7, "Hf": 13.2, "Se": 32.2}}, "ground_state": {"method": "r²SCAN+rVV10", "program": "our DFT code", "energy_above_hull_meV_per_atom": 0, "magnetic_order": "none"}, "run_times": {"this_property": ["Our DFT code, r²SCAN+rVV10 single point with Bader charges (12 atoms, 120 k-points): 30 s on 16 vCPUs (Intel Xeon)."]}}